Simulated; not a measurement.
{"series": "The size of Ir on a site of Si in crystals with a gap, at the charge -1", "what_changes": "the host", "about": "These values are gathered from the members' own records, and the series may have further members that aren't given here. A pair of members is compared in the methods that have both. The methods disagree on it if two put it in opposite orders, each by more than any stated margin, and it's otherwise too close to tell if one is within that margin. Signs are counted likewise. A percentage is null where the mean size is within the margin. Agreement between methods doesn't show that they're right.", "quantities": [{"quantity": "the relaxation volume with the Fermi level tied to the valence band's edge, in Å³", "methods_and_checks": ["Plane-wave PAW DFT, from supercells' stresses, with each method on its own lattice. Against measurements, and as a share of their mean size, HSE06 missed the volumes of 12 dopants in Si, Ge, GaAs and diamond by 20% on average, the pressure shifts of 16 levels in Si, Ge, GaAs and InP by 19%, and the traceless dipoles of 6 defects in Si and diamond by 26%, with every clear sign right. Most of those levels' shifts are largely the band's own. No other host was checked, and so no oxide or nitride."], "members": [{"member": "4H-SiC", "HSE06": 6.8, "DD-r²SCAN": 7.0, "r²SCAN": 6.9}, {"member": "SiGe ordered as zinc blende", "note": "The search met a lower arrangement of the same atoms, as another defect or with the host rebuilt, so this one is only metastable.", "HSE06": -1.2, "DD-r²SCAN": -0.6, "r²SCAN": -0.5}, {"member": "silicon", "HSE06": -4.2, "DD-r²SCAN": -3.9, "r²SCAN": -3.8}, {"member": "α-quartz", "note": "This volume may depend on the supercell."}, {"member": "β-Si3N4", "HSE06": 8.4, "DD-r²SCAN": 8.8, "r²SCAN": 9.1}]}]}